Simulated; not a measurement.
{"formula": "Sc2WRu3", "space_group": "P-3m1", "property": "Bader charges", "method": {"name": "r²SCAN, with Bader's analysis of the density", "program": "our DFT code", "known_error": "In our tests on over 100 crystals, our DFT code's and VASP's mean charges of an element differed by 0.01 e in the median, and by about 0.3 e at most, in perchlorates, where our DFT code's match a calculation with all the electrons."}, "notes": ["Sites are numbered by element in the order of the structure's list, and are given only where an element's atoms differ by 0.05 e or more.", "A Bader charge is not an oxidation state: in a salt it's usually smaller, and in an alloy it also counts how the atoms share the space.", "Our own script averages the atoms' charges, and gives any maximum of the density on a bond between two like atoms of a non-metal or metalloid to those atoms.", "Electrons between the atoms, as in an electride, count as an atom's unless the density has a maximum there.", "The values leave out spin–orbit coupling."], "caution": "The crystal's structure or ground state is in some doubt; see the notes after the results.", "values": {"mean_charges_e": {"Sc": 1.53, "W": 0.5, "Ru": -1.19}, "charges_of_unlike_sites_e": {"Ru1": -1.31, "Ru2": -1.12}, "mean_basin_volumes_Å3": {"Sc": 9.4, "W": 16.1, "Ru": 19.6}}, "structure": {"cell": {"a": 4.452, "c": 5.465}, "sites": [["Sc", "2d", "1/3", "2/3", 0.3371], ["W", "1a", 0, 0, 0], ["Ru", "1b", 0, 0, 0.5], ["Ru", "2d", "1/3", "2/3", 0.848]], "relaxed_in": "r²SCAN", "starting_structure": "a guess, made by putting other elements into another crystal's structure, and relaxing or resizing it with learned potentials"}, "ground_state": {"method": "r²SCAN", "program": "our DFT code", "energy_above_hull_meV_per_atom": 6, "magnetic_order": "none"}, "notes_on_the_results": {"notes": ["The remaining notes are on the crystal's structure and ground state.", "Learned potentials relaxed some other structures of this formula and put them higher, and DFT didn't calculate them, so one may still be lower."]}, "run_times": {"this_property": ["Our DFT code, r²SCAN single point with Bader charges (6 atoms, 972 k-points): 14 s on 4 vCPUs (AMD EPYC)."]}}